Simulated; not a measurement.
{"property": "energy of a planar fault", "host": "V", "host_structure": "bcc", "fault": "coherent twin boundary on (1 1 2)", "condition": "+3% of normal strain", "series": ["The coherent twin boundary on (1 1 2) in bcc V, by normal strain"], "definition": "The energy is the excess over the perfect crystal, for each unit of the fault's area. The crystal is mirrored across the boundary. As it relaxed, its two sides moved 0.5 Å sideways from the ideal structure's. The strain lies along the normal, with the plane's lattice held, and the crystal free to shear. Every functional's energy is at r²SCAN's constant normal stress, and counts the work done against that, which is most of the strain's effect, so their agreement on it says little.", "method": "r²SCAN, with plane waves and PAW, in a periodic cell of 28 atoms with no vacuum, and two boundaries in its 35 Å. Its structure was searched for in the unstrained neutral crystal. The learned potential PET-MAD relaxed 23 shaken starts, of which 15 covered the two sides' translations, and 4 in cells doubled in the plane. r²SCAN relaxed the ideal structure, the potential's lowest and a shake of the best, with the atoms and the cell's third vector free. No atom was added or removed. The best was then shaken and relaxed again with the normal strain, so a quite different form that this favours would be missed. The plane waves faded out smoothly about a cutoff of 390 eV, with Gaussian smearing of 0.2 eV, and energies are taken to zero width. It was relaxed on 16×10×1 k-points, and its energy is on 31×19×3. The DFT code's search for lower electronic states ran on each final structure, and included magnetic ones. PBEsol, RPBE and LDA repeated it as single points on r²SCAN's structures, at 360, 360 and 360 eV. The structures were scaled by 0.992 for PBEsol, 1.013 for RPBE and 0.981 for LDA, which brings the pure host to that functional's own volume. There is no spin–orbit coupling, and no vibration or temperature. Neighbours are listed out to 3.15 Å, or to 1.22 times the nearest one's distance if that is more.", "known_errors": "Boundaries of this sort haven't been checked against measurements. Cells half as long again moved 14 faults' energies by 1.2 mJ/m² (0.5%) on average, and at most by 9 (2.5%). A search with about three times the starts changed none of 19 boundaries drawn at random. A metal's expansion is an estimate, corrected by the finer mesh's stress and a guessed stiffness, and can differ by 0.05 Å from its relaxed structure's. The effect of strain or of carriers hasn't been checked against measurements.", "fault_energy_mJ_per_m2": {"r2SCAN": 216, "PBEsol": 244, "RPBE": 209, "LDA": 257}, "agreement": "The methods agree on the sign. They span 48, or 21% of their mean size.", "at_the_fault_r2SCAN": {"energy_for_each_cell_of_the_plane_meV": 147.1, "area_of_that_cell_ang2": 10.9, "on_the_coarser_mesh_mJ_per_m2": 213, "expansion_along_the_normal_ang": 0.02, "nearest_inequivalent_atoms": [{"element": "V", "height_ang": -4.4, "neighbours_ang": "2 V at 2.583, 4 V at 2.601, 1 V at 2.627, 1 V at 2.664, 2 V at 2.997, 3 V at 3.008, 1 V at 3.034", "bader_charge_e": 0.0}, {"element": "V", "height_ang": -3.14, "neighbours_ang": "4 V at 2.582, 2 V at 2.600, 1 V at 2.663, 1 V at 2.704, 1 V at 2.981, 4 V at 2.995, 1 V at 3.043", "bader_charge_e": 0.02}, {"element": "V", "height_ang": -1.92, "neighbours_ang": "4 V at 2.582, 2 V at 2.586, 1 V at 2.604, 1 V at 2.627, 2 V at 2.994, 1 V at 3.009, 2 V at 3.079", "bader_charge_e": -0.02}, {"element": "V", "height_ang": -0.63, "neighbours_ang": "4 V at 2.585, 1 V at 2.604, 1 V at 2.704, 4 V at 2.773, 1 V at 2.981, 2 V at 3.079", "bader_charge_e": -0.01}]}, "perfect_crystal_r2SCAN": {"space_group": "Im-3m (229)", "unstrained_cell_to_which_the_indices_refer": {"a_ang": 2.983, "b_ang": 2.983, "c_ang": 2.983, "alpha": 90.0, "beta": 90.0, "gamma": 90.0}, "bulk_modulus_at_fixed_shape_and_sites_GPa": 193, "stress_xx_yy_zz_GPa_tension_positive": [5.0, 4.7, 6.4], "atoms": [{"element": "V", "neighbours_ang": "2 V at 2.583, 4 V at 2.596, 2 V at 2.662, 4 V at 3.006, 2 V at 3.027", "bader_charge_e": 0.0}]}, "structure_r2SCAN": {"space_group": "Pnma (62)", "cell_ang": [[2.583, 0.0, 0.0], [0.0, 4.219, 0.0], [0.0, 0.0, 35.165]], "atoms_ang": ["V 1.309 -0.001 -0.007", "V 0.464 2.109 1.258", "V 2.201 -0.001 2.506", "V 1.351 2.109 3.756", "V 0.500 -0.001 5.020", "V 2.222 2.109 6.273", "V 1.376 -0.001 7.497", "V 0.625 2.109 8.790", "V 1.917 -0.001 10.043", "V 0.084 2.109 11.337", "V 0.930 -0.001 12.561", "V 1.792 2.109 13.814", "V 0.059 -0.001 15.077", "V 0.909 2.109 16.327", "V 1.756 -0.001 17.576", "V 0.018 2.109 18.840", "V 0.864 -0.001 20.089", "V 1.715 2.109 21.339", "V -0.018 -0.001 22.602", "V 0.843 2.109 23.855", "V 1.689 -0.001 25.079", "V -0.143 2.109 26.373", "V 1.149 -0.001 27.626", "V 0.398 2.109 28.919", "V 2.135 -0.001 30.143", "V 1.273 2.109 31.396", "V 0.423 -0.001 32.659", "V 2.156 2.109 33.910"]}, "notes_on_the_results": {"doubts": ["For 2 of the structures r²SCAN's search found a state with moments on most atoms of an element, of up to 1.1 μB, and up to 15.3 meV an atom lower. The host isn't a magnet, so that was taken as the functional's error, and the state without spin is given."]}, "run_times": ["r²SCAN relaxation of the perfect crystal, in the DFT code (1 atoms): 14 s on 8 vCPUs (AMD EPYC).", "a search of a boundary's structures on the learned potential PET-MAD (28 atoms): 36 s on 16 vCPUs (AMD EPYC).", "r²SCAN relaxation of a fault, with single points of it and of the perfect crystal, in the DFT code (28 atoms): 4,280 s on 16 vCPUs (AMD EPYC).", "r²SCAN relaxation of a fault under its strain or carriers, with single points of it and of the perfect crystal, in the DFT code (28 atoms): 7,368 s on 16 vCPUs (AMD EPYC).", "PBEsol search for the perfect crystal's volume, in the DFT code (1 atoms): 6 s on 8 vCPUs (AMD EPYC).", "PBEsol single points on r²SCAN's structures, in the DFT code (28 atoms): 374 s on 16 vCPUs (AMD EPYC).", "RPBE search for the perfect crystal's volume, in the DFT code (1 atoms): 12 s on 8 vCPUs (Intel Xeon).", "RPBE single points on r²SCAN's structures, in the DFT code (28 atoms): 772 s on 16 vCPUs (Intel Xeon).", "LDA search for the perfect crystal's volume, in the DFT code (1 atoms): 6 s on 8 vCPUs (AMD EPYC).", "LDA single points on r²SCAN's structures, in the DFT code (28 atoms): 362 s on 16 vCPUs (AMD EPYC)."]}